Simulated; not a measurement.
{"property": "binding of a point defect to a dislocation", "host": "Au", "host_structure": "fcc", "dislocation": "1/2⟨110⟩ 60° dislocation", "burgers_vector": "1/2⟨110⟩, 2.89 Å long", "line": "⟨110⟩", "glide_plane": "{111}", "defect": "Pd in place of Au", "series": ["Substitutes for Au, and its vacancy, at the 1/2⟨110⟩ 60° dislocation in Au, by defect", "Pd in place of Au at the dislocations of Au, by dislocation", "Substitutional Pd at the 1/2⟨110⟩ 60° dislocation in fcc elements, by host"], "definition": "The defect's energy in the perfect crystal less that at its best place found at the core, each over the same cell without it, so that a positive value means attraction. The defect is defined by the atoms added and removed, and may take any shape.", "cell": "A periodic cell of 630 atoms, 8.7 Å long along the line, has two straight dislocations of opposite sign. Each lies 22 Å from the nearest other, and the cell was strained to cancel its mean normal stresses across the line, which leaves shear stresses of up to 0.6 GPa. Like dislocations repeat every 44 Å on a glide plane, which makes a split or spread core narrower than a lone one. One dislocation takes the defect.", "method": "Plane-wave PAW DFT in our DFT code, at 0 K, with no vibrations or spin–orbit coupling. Every run has a cutoff of 330 eV (the middle of its fade, and below the program's default for many elements), with our DFT code's larger frozen core for Au, and Gaussian smearing of 0.25 eV. PBEsol relaxed the structures, at its own lattice. The values in r²SCAN and RPBE are single points on those, scaled to each one's own volume. Each supercell's energy follows our DFT code's search for lower electronic states, magnetic ones included. The reference is a perfect supercell of 243 atoms with the same length along the line. Forces are under 0.02 eV/Å, with the atoms over 12 Å across the line from the defect held, on a 1×1×2 k-mesh that is shifted by a quarter step. Half-shifted meshes of 2×2×7 and 3×3×7 in the two cells, run from the same moments with no new search, change PBEsol's binding by +0.03 eV, which is added to each method's value. They also decide between places within 0.08 eV.", "search": "At the core the learned potential PET-MAD made 41 relaxations, from unlike sites and from random leaps. DFT relaxed 6 structures: the lowest of those and some sites picked for their strain or bonding. The perfect crystal was searched likewise, with 1 in DFT.", "known_errors": "This kind of calculation narrowly missed its check against measurements. r²SCAN gave 9 of 13 bindings within a factor of 1.5 (median error 18%), while H in Al, N in Fe, O in Ta and Ag in Al were 36 to 70% too weak. Differences between like cases had 13 of 16 signs right, but a median error of 53%, where 50% was allowed. That covers only the hosts Al, Fe, Ni, Cu, Ag, Ta and W. In a test with embedded-atom potentials, this cell bound a vacancy 15% more strongly in Al and 26% more strongly in Cu than a cell over twice as wide. In 5 DFT repeats, a line at least half as long again changed the binding by 0.015 eV (3%) on average. In 11 random cases, a search twice as wide and from another seed changed none by over 0.03 eV (3%). On nine bindings in Al, Cu, Mo and W, eight of them in smaller cells, r²SCAN in VASP differed by 0.012 eV (2%) on average, and by at most 0.035 eV (9%). On 27 in Al, Nb and Ta it differed by 0.029 eV (4%) on average, and most for Fe, whose moments differed too: by 0.12 eV (14%) in Ta, and by 0.23 eV in Nb, where our DFT code found no binding. In 58 tests of r²SCAN, PBEsol and RPBE on small cells, these settings gave forces within 0.5% of those at 600 eV with the default cores.", "doubts": ["Some of these results are doubtful; see the notes after them."], "binding_energy_eV": {"PBEsol": 0.02, "r²SCAN": 0.02, "RPBE": 0.02}, "agreement": "At least one is within 0.03 eV of zero, so the sign is unsure. They span 0.00 eV, or 0% of their mean size.", "by_place": {"about": "PBEsol's binding at each unlike place that it relaxed, on the relaxations' mesh, plus the finer meshes' change of the best place's binding. So the other rows can be 0.1 eV off.", "columns": ["x from the core's middle (Å)", "y", "the clean site's volume (% over the crystal's)", "nearest atoms", "binding (eV)"], "rows": [[-1.9, -5.1, -0.7, "12 Au at 2.79–2.91 Å", 0.02], [-15.5, 0.1, -0.1, "12 Au at 2.82–2.91 Å", 0.0, "between the dislocations"], [-8.2, -0.2, -0.9, "12 Au at 2.75–3.24 Å", -0.01], [-5.8, -0.3, -1.2, "11 Au at 2.74–2.91 Å", -0.02], [-3.4, -0.3, -1.3, "11 Au at 2.74–2.91 Å", -0.02], [-3.2, 2.1, 4.7, "12 Au at 2.79–3.22 Å", -0.13]]}, "structures_in_PBEsol": {"about": "Of the main states. Atoms are given in Å from the guest, with z along the line, and at the core y normal to {111}. The crystal's nearest neighbours are 2.89 Å apart. A Löwdin charge depends on its basis, and suits only a comparison of the two places.", "clean_core": {"atoms_unlike_the_crystal's_by_common_neighbour_analysis_in_2.89_ang_of_line": {"hcp": 7, "other": 5}}, "at_the_core": {"ang_from_the_core's_middle": 5.5, "side": "the extra half-plane's (compressed)", "clean_site's_Voronoi_volume_percent_over_the_crystal's": -0.7, "nearest_atoms": "12 Au at 2.79–2.91 Å", "ang_off_its_site": 0.0, "host_atoms_that_moved_over_0.3_bonds": 0, "Lowdin_charge_e": -0.07, "moment_added_to_the_cell_muB": 0.0, "atoms": ["Pd 0.00 0.00 0.00", "Au 2.42 0.03 1.40", "Au -2.42 0.01 -1.40", "Au -2.42 0.00 1.46", "Au 2.42 0.03 -1.47", "Au -0.78 2.37 -1.36", "Au 0.77 -2.37 1.38", "Au 0.00 0.00 2.87", "Au 0.00 0.00 -2.87", "Au -1.66 -2.37 -0.03", "Au 0.77 -2.36 -1.49", "Au 1.63 2.40 0.03", "Au -0.78 2.37 1.50", "Au 3.22 -2.36 -0.09", "Au -3.21 2.41 0.11", "Au -1.67 -2.39 2.85", "Au 1.64 2.42 -2.85", "Au -1.67 -2.39 -2.92", "Au 1.64 2.42 2.92"]}, "in_the_perfect_crystal": {"nearest_atoms": "12 Au at 2.86–2.87 Å", "ang_off_its_site": 0.0, "host_atoms_that_moved_over_0.3_bonds": 0, "Lowdin_charge_e": -0.07, "moment_added_to_the_cell_muB": 0.0, "atoms": ["Pd 0.00 0.00 0.00", "Au 0.83 -2.33 -1.43", "Au 0.83 -2.34 1.43", "Au -1.65 -2.34 0.00", "Au -0.83 2.33 1.43", "Au -0.83 2.34 -1.43", "Au -2.48 0.00 -1.43", "Au 1.65 2.34 0.00", "Au 2.48 0.00 1.43", "Au 2.48 0.00 -1.43", "Au -2.48 0.00 1.43", "Au 0.00 0.00 2.87", "Au 0.00 0.00 -2.87", "Au 3.33 -2.35 0.00", "Au -3.33 2.35 0.00", "Au -1.67 -2.35 -2.89", "Au 1.67 2.36 2.89", "Au -1.67 -2.35 2.89", "Au 1.67 2.36 -2.89"]}}, "notes_on_the_results": {"doubts": ["The defect is hardly bound or is repelled, so the value is only that of the best place tried, 5 Å from the core's middle, and would tend to zero farther out."]}, "run_times": ["PBEsol relaxation of the host alone in the dipole's cell, with a search for lower electronic states, in our DFT code (630 atoms): 240 s on one H200.", "a search of a defect's sites and shapes, with the learned potential PET-MAD, 2 runs (243 to 630 atoms): 120 to 159 s each on 16 vCPUs (AMD EPYC).", "PBEsol relaxation of the defect in the dipole's cell, with a search for lower electronic states, in our DFT code, 6 runs (630 atoms): 163 to 168 s each on one H100.", "PBEsol single point of the host alone in the dipole's cell, on a finer mesh, in our DFT code (630 atoms): 78 s on one H200.", "PBEsol single point of the defect in the dipole's cell, on a finer mesh, in our DFT code, 3 runs (630 atoms): 172 to 174 s each on one H100.", "r²SCAN single point of the defect in the dipole's cell, with a search for lower electronic states, in our DFT code (630 atoms): 224 s on one H100.", "r²SCAN single point of the host alone in the dipole's cell, with a search for lower electronic states, in our DFT code (630 atoms): 214 s on one H100.", "RPBE single point of the defect in the dipole's cell, with a search for lower electronic states, in our DFT code (630 atoms): 149 s on one H100.", "RPBE single point of the host alone in the dipole's cell, with a search for lower electronic states, in our DFT code (630 atoms): 135 s on one H100.", "PBEsol relaxation of the host alone in the perfect supercell, with a search for lower electronic states, in our DFT code (243 atoms): 644 s on 16 vCPUs (AMD EPYC).", "PBEsol relaxation of the defect in the perfect supercell, with a search for lower electronic states, in our DFT code (243 atoms): 27 s on one H100.", "PBEsol single point of the host alone in the perfect supercell, on a finer mesh, in our DFT code (243 atoms): 26 s on one H100.", "PBEsol single point of the defect in the perfect supercell, on a finer mesh, in our DFT code (243 atoms): 29 s on one H100.", "r²SCAN single point of the defect in the perfect supercell, with a search for lower electronic states, in our DFT code (243 atoms): 34 s on one H100.", "r²SCAN single point of the host alone in the perfect supercell, with a search for lower electronic states, in our DFT code (243 atoms): 846 s on 16 vCPUs (AMD EPYC).", "RPBE single point of the defect in the perfect supercell, with a search for lower electronic states, in our DFT code (243 atoms): 24 s on one H100.", "RPBE single point of the host alone in the perfect supercell, with a search for lower electronic states, in our DFT code (243 atoms): 603 s on 16 vCPUs (AMD EPYC)."]}